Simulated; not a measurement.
{"formula": "CuSbSe", "space_group": "Pnma", "property": "orbital make-up of the electronic states", "method": {"name": "r²SCAN, with Löwdin's projections of the states", "program": "our DFT code", "known_error": "In our tests on 61 crystals, our DFT code and VASP agreed within 0.05 eV on a centre and 1 point on a share nine times in ten, but another choice of orbitals often changes a share by 10 to 60% of itself, and typically moves a centre by 0.1 eV, or by 0.3 for an early metal's d and 0.7 for a metal's p."}, "notes": ["Our DFT code projects the states on free atoms' orbitals, made orthogonal by Löwdin's method, and our own script averages over energy, so counts and shares are approximate.", "A shell's centre is the mean energy of the middle 80% of its filled states, over all its element's atoms, and its marks are the means around their 10% and 90% points. Its count includes its share of the bonds, so a formally empty shell has one too.", "Energies are from the Fermi level, and states are counted down to −12 eV, or −17 for Sb 5s, Sb 5p and Se 4p. A shell may have gaps between its marks, so its centre is a mean and needn't be a level. Weight in a distant band can pull a mark far out, and the centre too.", "Densities of states are of both spins, and are converged to about 5%, except beside narrow peaks and in dips. Those at the Fermi level are averaged over about 0.1 eV, so beside a steep edge they take in its tail.", "The rest of the states lies in shells that aren't named, such as most elements' outer s, or in no orbital, as between the atoms. Most metals' empty p shells aren't projected on, so their neighbours' counts and shares take in part of that weight.", "These states are calculated without spin–orbit coupling, which would split Sb 5p and Se 4p.", "The remaining notes are on the crystal's structure and ground state.", "r²SCAN puts Cu's and Ag's filled d levels too high, so such a compound's gap is typically 0.6 to 1.1 eV too narrow, and can close."], "structure": {"cell": {"a": 12.319, "b": 4.122, "c": 5.862}, "sites": [["Cu", "4c", 0.1805, 0.25, 0.0625], ["Sb", "4c", 0.0173, 0.25, 0.3347], ["Se", "4c", 0.3223, 0.25, 0.3449]], "relaxed_in": "r²SCAN", "starting_structure": "a guess, made by putting other elements into another crystal's structure, and relaxing or resizing it with learned potentials"}, "values": {"filled_shells": {"Cu 3d": {"electrons_per_atom": 9.8, "centre_eV": -2.69, "lower_mark_eV": -4.2, "upper_mark_eV": -1.6}, "Sb 5s": {"electrons_per_atom": 1.7, "centre_eV": -9.95, "lower_mark_eV": -12.8, "upper_mark_eV": -4.5}, "Sb 5p": {"electrons_per_atom": 3.1, "centre_eV": -4.06, "lower_mark_eV": null, "upper_mark_eV": -1.5}, "Se 4p": {"electrons_per_atom": 4.7, "centre_eV": -4.13, "lower_mark_eV": -6.1, "upper_mark_eV": -1.3}}, "states_at_the_fermi_level_per_eV_per_atom": 0.022, "mean_states_per_eV_per_atom_in_ranges_from_the_fermi_level": {"−1.5 to 0 eV": 0.42, "−0.3 to 0 eV": 0.069, "0 to 0.3 eV": 0.036, "0 to 1.5 eV": 0.4}, "shares_at_the_fermi_level_percent": {"Se 4p": 36, "Sb 5p": 30, "Cu 3d": 23, "Sb 5s": 2, "the rest": 9}, "states_at_the_fermi_level_per_eV_per_atom_of_its_element": {"Cu 3d": 0.015, "Sb 5s": 0.001, "Sb 5p": 0.02, "Se 4p": 0.024}}, "ground_state": {"method": "r²SCAN", "program": "our DFT code", "energy_above_hull_meV_per_atom": 0, "magnetic_order": "none"}, "notes_on_the_results": {"notes": ["Part of Sb 5p lies far down, among the s bands, which pull its lower mark down to −8.5 eV, so that isn't given as a value.", "Within 1.5 eV of the Fermi level the density of states, per eV and atom and averaged over about 0.1 eV, is highest (1.03) at the lower end of that range. Within 1.5 eV of the Fermi level it is lowest (0.014) at +0.05 eV."]}, "run_times": {"this_property": ["Our DFT code, r²SCAN single point with density of states (12 atoms, 162 k-points, 1,056-point k-mesh for the density of states): 36 s on 16 vCPUs (AMD EPYC)."]}}